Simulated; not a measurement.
{"formula": "La3Pt8Sn3", "space_group": "C2/m", "property": "Bader charges", "method": {"name": "r²SCAN, with Bader's analysis of the density", "program": "our DFT code", "known_error": "In our tests on over 100 crystals, our DFT code's and VASP's mean charges of an element differed by 0.01 e in the median, and by about 0.3 e at most, in perchlorates, where our DFT code's match a calculation with all the electrons."}, "notes": ["Sites are numbered by element in the order of the structure's list, and are given only where an element's atoms differ by 0.05 e or more.", "A Bader charge is not an oxidation state: in a salt it's usually smaller, and in an alloy it also counts how the atoms share the space.", "Our own script averages the atoms' charges, and gives any maximum of the density on a bond between two like atoms of a non-metal or metalloid to those atoms.", "Electrons between the atoms, as in an electride, count as an atom's unless the density has a maximum there.", "The values leave out spin–orbit coupling."], "values": {"mean_charges_e": {"La": 1.71, "Pt": -0.91, "Sn": 0.73}, "charges_of_unlike_sites_e": {"Pt1": -0.83, "Pt2": -1.15, "Pt3": -1.03, "Pt4": -0.65, "Sn1": 0.86, "Sn2": 0.66}, "mean_basin_volumes_Å3": {"La": 20.7, "Pt": 22.5, "Sn": 18.2}}, "structure": {"cell": {"a": 16.657, "b": 4.428, "c": 9.49, "beta": 121.93}, "sites": [["La", "2a", 0, 0, 0], ["La", "4i", 0.2968, 0, 0.3534], ["Pt", "4i", 0.1103, 0, 0.371], ["Pt", "4i", 0.129, 0, 0.8278], ["Pt", "4i", 0.3553, 0, 0.7512], ["Pt", "4i", 0.4971, 0, 0.3071], ["Sn", "2c", 0, 0, 0.5], ["Sn", "4i", 0.3218, 0, 0.9907]], "relaxed_in": "r²SCAN", "starting_structure": "a guess, made by putting other elements into another crystal's structure, and relaxing or resizing it with learned potentials"}, "ground_state": {"method": "r²SCAN", "program": "our DFT code", "energy_above_hull_meV_per_atom": 0, "magnetic_order": "none"}, "run_times": {"this_property": ["Our DFT code, r²SCAN single point with Bader charges (14 atoms, 324 k-points): 27 s on 16 vCPUs (AMD EPYC)."]}}